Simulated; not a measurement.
{"material": "amorphous Si₈₀Al₂₀ oxynitride with 32% N", "family": "silicate, aluminate and oxynitride glasses", "design": {"Al": 20, "Mg": 0, "Sr": 0, "La": 0, "Y": 0, "Sc": 0, "Ta": 0, "Ti": 0, "nitrogen": 32}, "nominal_atomic_percent": {"Si": 30.33, "Al": 7.58, "O": 42.22, "N": 19.87}, "method": "One small cell of this glass, which a learned potential quenched from the melt. r²SCAN in the DFT code relaxed the atoms without spin, in a cell whose volume the potential had set, and HSE06 was run on the result. A gap lies between a cell's highest filled and lowest empty levels at Γ, so tail and defect states count. The formation energy is from the elements' crystals and O₂ and N₂ molecules, with no correction. The quench is many orders of magnitude faster than any real melt's, and the glass has no hydrogen or pores, so a deposited film may be denser or lighter. This composition may crystallise, unmix or lose nitrogen when it is really melted.", "check_against_measurements": "None of these values has been checked against measurements.", "atoms_in_the_cell": {"Al": 6, "N": 16, "O": 33, "Si": 24}, "shows_crystalline_order": false, "formation_energy_ev_per_atom": -2.281, "r2scan_gap_ev": 4.085, "hse06_gap_ev": 5.031, "relaxation": {"converged": true, "steps": 6, "energy_change_ev": -0.107, "largest_force_left_ev_per_angstrom": 0.05}, "structure_from_the_learned_potential": {"cubic_cell_side_angstrom": 10.02, "positions_angstrom": {"Al": [[8.898, 4.237, 2.309], [1.234, 6.958, 5.122], [6.723, 5.565, 0.955], [2.209, 5.035, 6.955], [4.631, 9.824, 5.095], [9.236, 7.582, 9.633]], "N": [[6.936, 1.922, 0.231], [5.932, 2.621, 7.788], [7.861, 4.869, 6.481], [2.255, 6.877, 0.917], [0.788, 0.963, 7.596], [2.285, 8.748, 8.603], [4.553, 2.477, 1.487], [0.692, 7.463, 3.416], [5.808, 8.819, 3.91], [5.946, 5.556, 7.818], [5.639, 6.21, 5.064], [3.081, 6.026, 8.309], [8.549, 2.759, 8.224], [4.932, 7.905, 9.134], [4.583, 0.544, 9.311], [6.95, 9.706, 8.601]], "O": [[4.893, 5.68, 0.429], [5.135, 1.495, 5.383], [1.588, 3.596, 7.65], [4.134, 4.007, 6.255], [2.884, 4.581, 1.866], [7.501, 7.251, 9.877], [6.731, 6.562, 2.428], [6.672, 1.257, 2.831], [4.382, 9.205, 6.756], [1.003, 8.338, 6.204], [9.285, 3.034, 1.08], [4.217, 6.722, 2.839], [7.479, 4.473, 9.592], [2.417, 2.068, 9.659], [3.336, 1.757, 7.196], [0.535, 5.451, 5.959], [6.399, 9.176, 1.251], [9.927, 8.215, 1.185], [0.782, 0.172, 2.955], [2.84, 5.906, 5.35], [8.448, 0.438, 6.511], [9.59, 2.814, 5.856], [9.099, 4.444, 3.982], [3.12, 9.916, 4.21], [7.47, 7.745, 6.663], [2.422, 2.276, 3.175], [8.374, 9.251, 3.071], [0.506, 6.647, 8.997], [6.976, 3.927, 2.017], [2.97, 0.301, 1.542], [9.41, 8.778, 8.234], [4.394, 4.092, 3.775], [9.658, 5.654, 1.555]], "Si": [[9.902, 8.881, 2.805], [3.584, 6.009, 1.527], [9.333, 1.767, 7.072], [6.799, 9.631, 2.785], [7.1, 4.033, 7.867], [4.714, 6.237, 8.746], [5.688, 7.134, 3.548], [6.396, 8.539, 9.783], [9.268, 4.399, 5.573], [2.353, 0.626, 3.029], [0.98, 9.241, 7.553], [6.273, 2.387, 1.719], [2.055, 7.081, 9.2], [0.756, 6.789, 1.83], [8.269, 2.934, 9.872], [3.625, 1.338, 0.468], [7.971, 9.157, 7.366], [4.688, 2.44, 6.592], [3.552, 3.307, 2.622], [4.296, 5.123, 5.035], [6.748, 6.223, 6.438], [2.014, 2.118, 8.065], [6.134, 1.243, 8.894], [4.003, 9.164, 8.332]]}}, "structure_relaxed_by_dft": {"cubic_cell_side_angstrom": 10.02, "positions_angstrom": {"Al": [[8.923, 4.193, 2.33], [1.25, 6.959, 5.122], [6.677, 5.494, 0.987], [2.261, 4.987, 6.943], [4.619, 9.846, 5.094], [9.228, 7.623, 9.607]], "N": [[6.936, 1.923, 0.227], [5.935, 2.638, 7.762], [7.878, 4.89, 6.499], [2.252, 6.849, 0.913], [0.793, 0.971, 7.575], [2.285, 8.748, 8.596], [4.549, 2.47, 1.504], [0.697, 7.449, 3.41], [5.802, 8.825, 3.894], [5.943, 5.557, 7.826], [5.658, 6.214, 5.057], [3.074, 6.03, 8.297], [8.554, 2.75, 8.229], [4.922, 7.912, 9.127], [4.594, 0.555, 9.305], [6.941, 9.728, 8.578]], "O": [[4.874, 5.662, 0.431], [5.086, 1.528, 5.365], [1.574, 3.603, 7.696], [4.088, 4.038, 6.276], [2.863, 4.571, 1.915], [7.505, 7.302, 9.836], [6.711, 6.558, 2.403], [6.681, 1.258, 2.831], [4.377, 9.221, 6.755], [1.022, 8.344, 6.195], [9.288, 3.001, 1.095], [4.207, 6.696, 2.861], [7.472, 4.462, 9.597], [2.398, 2.031, 9.679], [3.339, 1.775, 7.222], [0.564, 5.438, 5.96], [6.405, 9.196, 1.235], [9.938, 8.186, 1.184], [0.785, 0.179, 2.938], [2.855, 5.925, 5.338], [8.442, 0.452, 6.489], [9.593, 2.82, 5.851], [9.089, 4.482, 3.997], [3.104, 9.879, 4.214], [7.46, 7.768, 6.651], [2.441, 2.255, 3.197], [8.381, 9.24, 3.053], [0.498, 6.665, 8.999], [6.973, 3.914, 2.027], [2.995, 0.285, 1.552], [9.411, 8.803, 8.212], [4.408, 4.071, 3.801], [9.681, 5.611, 1.566]], "Si": [[9.917, 8.872, 2.795], [3.571, 5.988, 1.547], [9.334, 1.771, 7.065], [6.806, 9.637, 2.773], [7.108, 4.048, 7.877], [4.7, 6.243, 8.741], [5.688, 7.14, 3.539], [6.39, 8.567, 9.766], [9.28, 4.404, 5.587], [2.363, 0.605, 3.03], [0.989, 9.251, 7.541], [6.267, 2.378, 1.712], [2.05, 7.079, 9.197], [0.745, 6.771, 1.821], [8.286, 2.919, 9.874], [3.629, 1.326, 0.474], [7.967, 9.179, 7.35], [4.668, 2.459, 6.596], [3.556, 3.293, 2.651], [4.302, 5.136, 5.031], [6.75, 6.237, 6.455], [2.017, 2.123, 8.085], [6.138, 1.266, 8.877], [4.0, 9.177, 8.324]]}}, "run_times": ["a learned potential's quench at 7 K/ps in LAMMPS, 4 melts to a run, 4 runs (398 to 401 atoms): 4,118 to 4,411 s each on 4 vCPUs (AMD EPYC).", "a learned potential's quench of 6 small cells in LAMMPS (79 atoms): 279 s on 4 vCPUs (AMD EPYC).", "r²SCAN relaxation, 6 runs (79 to 82 atoms): 23 to 38 s each on 16 vCPUs (Intel Xeon).", "r²SCAN single point, 6 runs (79 to 82 atoms): 7 to 19 s each on 16 vCPUs (Intel Xeon).", "HSE06 single point, 6 runs (79 to 82 atoms): 22 to 37 s each on 16 vCPUs (Intel Xeon)."]}